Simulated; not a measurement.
{"formula": "Y7Rh20B14", "space_group": "Fmmm", "property": "Bader charges", "method": {"name": "r²SCAN, with Bader's analysis of the density", "program": "our DFT code", "known_error": "In our tests on over 100 crystals, our DFT code's and VASP's mean charges of an element differed by 0.01 e in the median, and by about 0.3 e at most, in perchlorates, where our DFT code's match a calculation with all the electrons."}, "notes": ["Sites are numbered by element in the order of the structure's list, and are given only where an element's atoms differ by 0.05 e or more.", "A Bader charge is not an oxidation state: in a salt it's usually smaller, and in an alloy it also counts how the atoms share the space.", "Our own script averages the atoms' charges, and gives any maximum of the density on a bond between two like atoms of a non-metal or metalloid to those atoms.", "Electrons between the atoms, as in an electride, count as an atom's unless the density has a maximum there."], "values": {"mean_charges_e": {"Y": 1.75, "Rh": -0.54, "B": -0.11}, "charges_of_unlike_sites_e": {"Rh1": -0.72, "Rh2": -0.6, "Rh3": -0.51, "Rh4": -0.52, "Rh5": -0.52, "Rh6": -0.52, "Rh7": -0.48}, "mean_basin_volumes_Å3": {"Y": 14.2, "Rh": 16.3, "B": 8.2}}, "structure": {"cell": {"a": 5.415, "b": 9.406, "c": 42.416}, "sites": [["Y", "4a", 0, 0, 0], ["Y", "8i", 0, 0, 0.0731], ["Y", "8i", 0, 0, 0.1461], ["Y", "8i", 0, 0, 0.2201], ["Rh", "8f", 0.25, 0.25, 0.25], ["Rh", "8i", 0, 0, 0.3188], ["Rh", "8i", 0, 0, 0.3902], ["Rh", "8i", 0, 0, 0.4632], ["Rh", "16j", 0.25, 0.25, 0.0367], ["Rh", "16j", 0.25, 0.25, 0.1099], ["Rh", "16j", 0.25, 0.25, 0.1824], ["B", "8h", 0, 0.3333, 0], ["B", "16m", 0, 0.1543, 0.2821], ["B", "16m", 0, 0.1669, 0.4269], ["B", "16m", 0, 0.1692, 0.3543]], "relaxed_in": "r²SCAN", "starting_structure": "a guess, made by putting other elements into another crystal's structure, and relaxing or resizing it with learned potentials"}, "ground_state": {"method": "r²SCAN", "program": "our DFT code", "energy_above_hull_meV_per_atom": 4, "magnetic_order": "none"}, "run_times": {"this_property": ["Our DFT code, r²SCAN single point with Bader charges (41 atoms, 200 k-points): 2.1 min on 16 vCPUs (Intel Xeon)."]}}